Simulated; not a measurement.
{"formula": "Ra2SmBiO6", "space_group": "Fm-3m", "property": "effective masses", "method": {"name": "r²SCAN without spin–orbit coupling or phonons, as the bare bands' conductivity masses, averaged over each edge's carriers at 300 K", "program": "Our DFT code and BoltzTraP2 26.3.1", "known_error": "We have no test with 4f electrons in the core, and in our tests against HSE06 with spin–orbit coupling, r²SCAN's mean masses were 8% off for the electrons of 12 semiconductors and 13% off for the holes of nine, which were mostly too light."}, "notes": ["The distance to the next band is the least at one k-point, among the states within 0.1 eV of the edge.", "Spin–orbit coupling on its heavy atoms can change the masses markedly.", "Real 4f levels, which are left out, can lie within the gap, and then take the place of a band edge.", "The remaining notes are on the crystal's structure and ground state.", "Nearly all the compounds of Ra from which the hull is built are copies of like elements' compounds, so a missing competing phase is likelier than usual.", "Sm is calculated as trivalent, with its 4f electrons held in the core, so their moment and levels are left out. Its PAW file is pslibrary's, regenerated with an added f projector that was set by agreement with VASP.", "Sm's empty 4f level may really lie below the conduction band, and narrow the gap.", "The gap in r²SCAN is usually too narrow, unless a real 4f level lies inside it.", "The ground state's values with spin–orbit coupling are our DFT code's without it, plus the changes that VASP finds in r²SCAN, since our DFT code can't add it with our PAW files that hold 4f electrons in the core."], "values": {"electron_mass_mₑ": 0.44, "electron_density_of_states_mass_mₑ": 0.9, "effective_density_of_conduction_states_at_300_K_per_cm3": 2.1e+19, "conduction_bottom_at": "X", "distance_to_the_next_conduction_band_eV": 2.87, "hole_mass_mₑ": 2.5, "hole_density_of_states_mass_mₑ": 10, "effective_density_of_valence_states_at_300_K_per_cm3": 8.2e+20, "valence_top_at": "Γ", "distance_to_the_next_valence_band_eV": 0.0}, "structure": {"cell": {"a": 8.783}, "sites": [["Ra", "8c", 0.25, 0.25, 0.25], ["Sm", "4a", 0, 0, 0], ["Bi", "4b", 0.5, 0.5, 0.5], ["O", "24e", 0.2604, 0, 0]], "relaxed_in": "r²SCAN", "starting_structure": "a guess, made by putting other elements into a known structure and scaling its cell"}, "ground_state": {"method": "r²SCAN", "program": "our DFT code", "energy_above_hull_meV_per_atom": 0, "magnetic_order_without_4f_moments": "none"}, "notes_on_the_results": {"notes": ["Three bands meet at the valence top, to within 5 meV."]}, "run_times": {"this_property": ["Our DFT code, r²SCAN single point with band energies, 4 runs (10 atoms, 4×4×4 k-mesh): from 5 s (bands at 1 k-point) to 24 s (bands at 112 k-points) on 4 vCPUs (Intel Xeon), summing to 50 s.", "Our DFT code, r²SCAN single point with band energies, 3 runs (10 atoms, 4×4×4 k-mesh): from 17 s (bands at 255 k-points) to 19 s (bands at 320 k-points) on 16 vCPUs (Intel Xeon), summing to 55 s.", "BoltzTraP2, band interpolation and Boltzmann transport (10 atoms, 7 bands, 396 irreducible k-points): 19 s on 4 vCPUs (AMD EPYC).", "Together these used 19 vCPU-minutes."]}}